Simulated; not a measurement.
{"property": "segregation of a dopant, solute or vacancy to a planar fault", "host": "GaAs", "host_structure": "zinc-blende", "fault": "intrinsic stacking fault on (1 1 1)", "guest": "C on a site of As, at a charge of −1", "series": ["Guests on sites of As at the intrinsic stacking fault on (1 1 1) in zinc-blende GaAs"], "definition": "A segregation energy is that of the cell with the guest at a site, less that with it at the reference, 12.7 Å from the fault's middle. A negative one means that the fault binds the guest. The cell has a uniform background of opposite charge, and no free carriers. The record is for this charge alone, which needn't be the stable one. The fault is polar: in r²SCAN an electron's potential energy steps by +0.002 eV across it, as the height rises towards the cation face. So a negative guest lies 0.002 eV higher anywhere above the fault, until free carriers screen the step. Its energies are shifted to count from the crystal on the other side, with the repeated cell's own field taken out. Every method takes r²SCAN's step, so they agree more than they otherwise would. ", "method": "r²SCAN in VASP 6.6.1, with plane waves and PAW, in a fixed periodic cell of 192 sites, in which the faults lie 26 Å apart and the guest 13.9 Å from its images. The learned potential PET-MAD, which knows no charge, relaxed 20 starts, with the guest or its neighbours pushed off each site. r²SCAN relaxed every atom, from each ideal site, shaken and without symmetry. It took the PAW files As, Ga and C, and our own optimiser moved the atoms. Any Bader charges are critic2's, on VASP's grid, and any moments are within the PAW spheres. The plane waves had a cutoff of 500 eV, with Gaussian smearing of 0.01 eV, and energies are taken to zero width. The k-mesh was 2×2×1, shifted off Γ. Each final structure was run with and without spin, unless it had closed shells and a gap of over 0.4 eV, and the lower state kept. HSE06 and PBEsol repeated the main sites as single points on r²SCAN's structures, at 500 and 500 eV. The structures were scaled by 1.002 for PBEsol, which brings the pure host to that functional's own volume. HSE06 began from r²SCAN's spin, at the one k-point (¼, ¼, ¼) and with a coarser grid for the orbitals, and its energies add r²SCAN's change from those to its own mesh and grid. There is no spin–orbit coupling, and no vibration or temperature. Neighbours are listed out to 3.00 Å, or to 1.22 times the nearest one's distance if that is more. The clean fault's and the perfect crystal's values are from smaller cells, with their own meshes and cutoffs. VASP's warning BRMIX is harmless where it comes from starting a charged cell with neutral atoms' densities.", "known_errors": "No segregation energy has been checked against a measurement. Wider or longer cells moved ten guests' energies by 0.003 eV (3%) on average, and at most by 0.019. A search with about three times the starts, and harder shakes, changed one of 32 cases drawn at random by over 0.01 eV: an interstitial H, by 0.08. None of those guests had a lone pair. Any checks and tests that are quoted were made in another program, our DFT code, on like cells. On 33 cases in semiconductors, the two programs' segregation energies differed on average by 0.005 eV (2%) in r²SCAN and 0.004 (2%) in HSE06, and at most by 0.04 of 1.5 eV.", "segregation_energy_on_the_site_nearest_the_fault's_middle_eV": {"r2SCAN": 0.064, "HSE06": 0.052, "PBEsol": 0.056}, "agreement": "The methods agree on the sign. They span 0.012, or 21% of their mean size.", "lowest_site_near_the_fault": {"height_ang": -3.7, "segregation_energy_eV": {"r2SCAN": 0.015, "HSE06": 0.012, "PBEsol": 0.015}}, "sites": [{"height_ang": -0.41, "segregation_energy_eV": {"r2SCAN": 0.064, "HSE06": 0.052, "PBEsol": 0.056}, "r2SCAN": {"without_the_guest": {"stacking": "hexagonal", "neighbours_ang": "3 Ga at 2.459, 1 Ga at 2.467"}, "neighbours_ang": "3 Ga at 2.051, 1 Ga at 2.057", "move_off_the_site_ang": 0.01, "bader_charge_e": -1.3, "gap_on_a_mesh_that_misses_the_band_edges_eV": 1.62}}, {"height_ang": 2.88, "segregation_energy_eV": {"r2SCAN": 0.052, "HSE06": 0.043, "PBEsol": 0.043}, "r2SCAN": {"without_the_guest": {"stacking": "hexagonal", "neighbours_ang": "3 Ga at 2.457, 1 Ga at 2.467"}, "neighbours_ang": "3 Ga at 2.050, 1 Ga at 2.059", "move_off_the_site_ang": 0.01, "bader_charge_e": -1.3, "gap_on_a_mesh_that_misses_the_band_edges_eV": 1.63}}, {"height_ang": -3.7, "segregation_energy_eV": {"r2SCAN": 0.015, "HSE06": 0.012, "PBEsol": 0.015}, "r2SCAN": {"without_the_guest": {"stacking": "cubic", "neighbours_ang": "4 Ga at 2.457"}, "neighbours_ang": "4 Ga at 2.051", "move_off_the_site_ang": 0.0, "bader_charge_e": -1.3, "gap_on_a_mesh_that_misses_the_band_edges_eV": 1.64}}, {"height_ang": -10.25, "segregation_energy_eV": {"r2SCAN": 0.0}, "r2SCAN": {"without_the_guest": {"stacking": "cubic", "neighbours_ang": "4 Ga at 2.456"}, "neighbours_ang": "4 Ga at 2.051", "move_off_the_site_ang": 0.0, "bader_charge_e": -1.3, "gap_on_a_mesh_that_misses_the_band_edges_eV": 1.69}}, {"height_ang": 12.7, "role": "the reference", "stands_at_eV": 0.002, "r2SCAN": {"without_the_guest": {"stacking": "cubic", "neighbours_ang": "4 Ga at 2.456"}, "neighbours_ang": "4 Ga at 2.050", "move_off_the_site_ang": 0.0, "bader_charge_e": -1.3, "gap_on_a_mesh_that_misses_the_band_edges_eV": 1.7}}], "clean_fault_r2SCAN": {"energy_mJ_per_m2": 51.6, "expansion_along_the_normal_ang": 0.034, "volume_for_each_site_ang3": 22.84}, "perfect_crystal_r2SCAN": {"space_group": "F-43m (216)", "unstrained_cell_to_which_the_indices_refer": {"a_ang": 5.672, "b_ang": 5.672, "c_ang": 5.672, "alpha": 90.0, "beta": 90.0, "gamma": 90.0}, "bulk_modulus_at_fixed_shape_and_sites_GPa": 74, "unstrained_gap_on_its_own_denser_mesh_eV": 0.98}, "structures_r2SCAN": {"about": "The atoms are those nearest the guest, in Å from it, with z along the fault's normal.", "cell_ang": [[12.032, -6.947, 0.0], [0.0, 13.893, 0.0], [0.0, 0.0, 26.231]], "at_a_height_of_-0.41_ang": ["C 0.000 0.000 0.000", "Ga 1.674 0.966 0.684", "Ga -1.675 0.966 0.684", "Ga -0.001 -1.934 0.684", "Ga 0.000 0.001 -2.057", "As 1.962 3.386 0.001", "As 3.913 0.006 0.001", "As -3.913 0.006 0.001", "As -1.952 -3.392 0.001", "As 1.951 -3.393 0.001", "As -1.962 3.386 0.001", "As -1.957 1.129 3.200", "As 1.958 1.130 3.200", "As 0.000 -2.260 3.201", "As 0.000 -2.246 -3.214", "As 1.946 1.125 -3.214", "As -1.947 1.125 -3.214", "Ga 0.001 0.000 4.141"], "at_the_reference": ["C 0.000 0.000 0.000", "Ga 0.000 0.001 -2.049", "Ga -1.675 -0.967 0.679", "Ga 0.001 1.935 0.679", "Ga 1.677 -0.967 0.679", "As -1.964 -1.133 3.179", "As 1.947 1.124 -3.192", "As 0.001 -2.246 -3.193", "As -1.945 1.124 -3.193", "As 0.001 2.268 3.179", "As 1.964 -1.133 3.179", "As -1.965 -3.385 0.010", "As 1.966 -3.386 0.010", "As -3.915 -0.008 0.010", "As -1.949 3.396 0.010", "As 1.951 3.395 0.010", "As 3.916 -0.009 0.011"]}, "run_times": ["r²SCAN relaxation of the perfect crystal, in VASP (2 atoms): 119 s on 16 vCPUs (AMD EPYC).", "r²SCAN relaxation of a fault, with single points of it and of the perfect crystal, in VASP, 2 runs (16 to 28 atoms): 490 to 1,175 s each on 32 vCPUs (AMD EPYC).", "a search of a guest's sites and forms on the learned potential PET-MAD (192 atoms): 129 s on 16 vCPUs (AMD EPYC).", "r²SCAN runs of the wide cell without a guest, in VASP, 2 runs (192 atoms): 879 to 1,644 s each on 32 vCPUs (AMD EPYC).", "r²SCAN relaxation and single point of a guest at one site, in VASP, 5 runs (192 atoms): 4,415 to 14,190 s each on 32 vCPUs (AMD EPYC, Intel Xeon).", "HSE06 single points on r²SCAN's structures, in VASP, 4 runs (192 atoms): 3,659 to 5,642 s each on 32 vCPUs (AMD EPYC).", "PBEsol search for the perfect crystal's volume, in VASP (2 atoms): 22 s on 16 vCPUs (Intel Xeon).", "PBEsol single points on r²SCAN's structures, in VASP, 4 runs (192 atoms): 426 to 644 s each on 32 vCPUs (AMD EPYC, Intel Xeon)."]}